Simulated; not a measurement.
{"formula": "Ba6Ir5O16", "space_group": "Cmce", "property": "lattice thermal conductivity", "of": {"temperature_K": 300}, "method": {"name": "harmonic phonons by finite displacements in r²SCAN", "program": "Our DFT code for the forces and phonopy 4.13 for the interpolation, with our own scripts for the force constants and sums", "known_error": "In our tests of r²SCAN, 11 of 136 crystals with a measured structure had an imaginary mode, and in 7 crystals whose lowest mode was at 20i to 73i cm⁻¹, VASP's lay within 9 cm⁻¹ of it."}, "notes": ["The electrons are smeared by 0.15 eV, which weakens any anomaly that comes from the Fermi surface.", "The k-points can move a metal's low modes far: in our tests a denser mesh raised one by half in one metal, and made a large imaginary one real in another.", "The spectrum is that of this magnetic state, and weak moments that the real metal lacks could hide an instability.", "The values leave out spin–orbit coupling.", "The remaining notes are on the crystal's structure and ground state.", "Without a U, r²SCAN can turn an insulating oxide or halide with moments into a metal.", "r²SCAN can give a metal moments that are too large, or that the real one lacks, and can choose the wrong order."], "caution": "Some of these results are doubtful; see the notes after them.", "structure": {"cell": {"a": 5.773, "b": 13.265, "c": 21.007}, "sites": [["Ba", "8f", 0, 0.0902, 0.3235], ["Ba", "8f", 0, 0.1139, 0.8319], ["Ba", "8f", 0, 0.1425, 0.5219], ["Ir", "4a", 0, 0, 0], ["Ir", "8f", 0, 0.1265, 0.0946], ["Ir", "8f", 0, 0.2483, 0.1857], ["O", "8e", 0.25, 0.2467, 0.25], ["O", "8f", 0, 0.0894, 0.1897], ["O", "8f", 0, 0.1043, 0.6891], ["O", "8f", 0, 0.1549, 0.0002], ["O", "16g", 0.2297, 0.2393, 0.1142], ["O", "16g", 0.2323, 0.0171, 0.0725]], "relaxed_in": "r²SCAN", "starting_structure": "a guess, made by putting other elements into another crystal's structure, and relaxing or resizing it with learned potentials"}, "values": {"conductivity_W_per_m_K": null}, "ground_state": {"method": "r²SCAN", "program": "our DFT code", "energy_above_hull_meV_per_atom": 0, "magnetic_order": "ferromagnetic", "kind_of_order_is_decided_in_this_method": false}, "notes_on_the_results": {"notes": ["No conductivity was calculated, since the Boltzmann equation needs every phonon to be real.", "There are imaginary modes at 4 of the 6 wavevectors that were calculated. The lowest calculated mode is 34i cm⁻¹ at Γ. It has 84% of its kinetic energy on O and 14% on Ir. O moves furthest. So in r²SCAN the crystal would distort at 0 K, but that functional can invent such a mode in a magnetic metal. In our test it gave a stable ferromagnet (hcp Co) a mode of about 250i cm⁻¹ in two codes, where PBEsol has a real one at 266 cm⁻¹.", "The remaining notes are on the crystal's structure and ground state.", "The crystal's relaxation began in space group Cmc2_1 with 54 atoms in the primitive cell, and ended within 0.03 Å of the higher symmetry of space group Cmce.", "The magnetic order is undecided, since the lowest states are too close to rank with confidence.", "The ground state's Fermi level lies about 0.5 eV below a gap of about 0.3 eV, with 6 holes between them for every 54 atoms.", "Spin–orbit coupling takes the ground state's density of states at the Fermi level from 0.27 to 0.38 per eV per atom."]}, "run_times": {"this_property": ["Our DFT code, r²SCAN single point, 106 runs (54 atoms, spin-polarised): from 1.9 min (96 k-points) to 23 min (128 k-points) on 16 vCPUs, summing to 12 h.", "Our DFT code, r²SCAN single point, 235 runs (108 atoms, spin-polarised): from 3.8 min (48 k-points) to 25 min (64 k-points) on 32 vCPUs, summing to 37 h.", "phonopy, phonon spectrum and thermal properties from given force constants (54 atoms): 6 s on 4 vCPUs (AMD EPYC).", "phonopy, phonon density of states from given force constants (54 atoms): 3 s on 4 vCPUs (AMD EPYC).", "Together these used 1376 vCPU-hours."]}}